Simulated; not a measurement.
{"series": "Adsorption of pyrrole on α-Al₂O₃(0001)", "what_changes": "how the surface is ended", "about": "These values are gathered from the members' own records, and the series may have further members that aren't given here. A pair of members is compared in the methods that have both. The methods disagree on it if two put it in opposite orders, each by more than any stated margin, and it's otherwise too close to tell if one is within that margin. Signs are counted likewise. A percentage is null where the mean size is within the margin. Agreement between methods doesn't show that they're right.", "quantities": [{"quantity": "adsorption energy, in eV", "methods_and_checks": ["Plane-wave PAW DFT, with one adsorbate in a periodic slab's cell. A learned potential proposed the poses, r²SCAN+rVV10 relaxed the best, and the other functionals took its lowest structure, which they relaxed again on metals and left as it was elsewhere, so another form may be lower in them. Each value is for the lowest structure found in which the adsorbate stays whole, counted from the clean slab and the free adsorbate, and is negative for binding. A member that reacted in every start, or in effect in its lowest structure, is missing. Reactions weren't searched for and no barrier was calculated, so a member with no remark on a lower product may be only metastable too. Members can also differ in their cell, as each one's coverage shows, and unlike surfaces in their slab's thickness and in how fully they're ended."], "members": [{"member": "bare α-Al₂O₃(0001)", "note": "0.7 per nm²; C bonded to the surface's Al at 2.23 Å", "r²SCAN+rVV10": -1.39, "rev-vdW-DF2": -1.22, "RPBE-D3": -1.24, "HSE06-D3": -1.5, "ωB97M-V": -1.42}, {"member": "fluorinated α-Al₂O₃(0001), with 15.3 bridging F per nm²", "note": "0.7 per nm²; no bond to the surface; its class is unchecked against measurements", "r²SCAN+rVV10": -0.35, "rev-vdW-DF2": -0.28, "RPBE-D3": -0.31, "HSE06-D3": -0.39, "ωB97M-V": -0.37}, {"member": "hydroxylated α-Al₂O₃(0001), with 15.3 bridging OH per nm²", "note": "0.7 per nm²; hydrogen-bonded; its class is unchecked against measurements", "r²SCAN+rVV10": -0.66, "rev-vdW-DF2": -0.6, "RPBE-D3": -0.69, "HSE06-D3": -0.71, "ωB97M-V": -0.66}], "agreement": {"margin": 0.05, "all methods": {"on_each_member's_sign": {"agree": 3, "disagree": 0}, "on_each_pair's_order": {"agree": 3, "disagree": 0}}, "rev-vdW-DF2 against r²SCAN+rVV10": {"on_each_member's_sign": {"agree": 3, "disagree": 0}, "on_each_pair's_order": {"agree": 3, "disagree": 0}, "mean_difference": 0.1, "mean_absolute_difference_as_percent_of_the_mean_size": 12.5, "mean_absolute_difference_in_changes_between_members_as_percent_of_their_mean_size": 10.6}, "RPBE-D3 against r²SCAN+rVV10": {"on_each_member's_sign": {"agree": 3, "disagree": 0}, "on_each_pair's_order": {"agree": 3, "disagree": 0}, "mean_difference": 0.0533, "mean_absolute_difference_as_percent_of_the_mean_size": 9.2, "mean_absolute_difference_in_changes_between_members_as_percent_of_their_mean_size": 17.3}, "HSE06-D3 against r²SCAN+rVV10": {"on_each_member's_sign": {"agree": 3, "disagree": 0}, "on_each_pair's_order": {"agree": 3, "disagree": 0}, "mean_difference": -0.0667, "mean_absolute_difference_as_percent_of_the_mean_size": 8.3, "mean_absolute_difference_in_changes_between_members_as_percent_of_their_mean_size": 6.7}, "ωB97M-V against r²SCAN+rVV10": {"on_each_member's_sign": {"agree": 3, "disagree": 0}, "on_each_pair's_order": {"agree": 3, "disagree": 0}, "mean_difference": -0.0167, "mean_absolute_difference_as_percent_of_the_mean_size": 2.1, "mean_absolute_difference_in_changes_between_members_as_percent_of_their_mean_size": 2.9}}}]}